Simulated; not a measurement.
{"formula": "Pt6B", "space_group": "Fddd", "property": "plasma frequency and Fermi velocity", "method": {"name": "r²SCAN", "program": "The DFT code and BoltzTraP2 26.3.1", "known_error": "In our tests on 28 metals, its plasma frequencies missed the measured ones by 13% in the median and were mostly too high, most of all in the magnets Fe and FeSn, at 1.7 and 2.6 times the measured."}, "notes": ["The sums over the Fermi surface are at 300 K, without spin–orbit coupling. The plasma frequency is Drude's, unscreened. All electrons are taken to have one mean free path λ, which isn't calculated. Correlations that make electrons heavier are left out."], "caution": "Some of these results are doubtful; see the notes after them.", "structure": {"origin_choice": 2, "cell": {"a": 5.541, "b": 7.47, "c": 19.519}, "sites": [["Pt", "16f", 0.125, 0.3977, 0.125], ["Pt", "32h", 0.1267, 0.376, 0.9609], ["B", "8a", 0.125, 0.125, 0.125]], "relaxed_in": "r²SCAN", "starting_structure": "a guess, made by putting other elements into another crystal's structure, and relaxing or resizing it with learned potentials"}, "values": {"plasma_frequency_eV": 5.4, "rms_fermi_velocity_1e5_m_per_s": 3.95, "resistivity_times_mean_free_path_1e-16_ohm_m2": 7.99, "lowest_plasma_frequency_eV": 5.06, "highest_plasma_frequency_eV": 5.78, "resistivity_times_mean_free_path_along_best_axis_1e-16_ohm_m2": 7.37, "resistivity_times_mean_free_path_along_worst_axis_1e-16_ohm_m2": 9.02}, "ground_state": {"method": "r²SCAN", "program": "dft", "energy_above_hull_meV_per_atom": 28, "magnetic_order": "none"}, "notes_on_the_results": {"notes": ["The plasma frequency is 5.78 eV along a, 5.35 along b and 5.06 along c, with a root mean square of 5.40. On their own k-mesh, these sums have 1.03 states per eV and atom at the Fermi level.", "The resistivity times λ is 7.37 × 10⁻¹⁶ Ω m² along a, 7.74 along b and 9.02 along c, with a harmonic mean of 7.99.", "A check of the slopes at some points suggests that the interpolation makes the plasma frequency about 5% too low.", "The remaining notes are on the crystal's structure and ground state.", "The crystal's relaxation moved far from the starting structure.", "Another structure of this formula, one from our own calculations in space group Cc, lies 20 meV per atom below the crystal."]}, "run_times": {"this_property": ["r²SCAN single point with band energies, 27 runs (14 atoms, 243 k-points): from 11 s (bands at 79 k-points) to 39 s (bands at 781 k-points) on 16 vCPUs (AMD EPYC), summing to 13 min.", "BoltzTraP2, band interpolation and Boltzmann transport, 4 runs (14 atoms): from 9 s (12 bands, 79 irreducible k-points) to 17 s (13 bands, 1,331 irreducible k-points) on 4 vCPUs (AMD EPYC), summing to 52 s.", "BoltzTraP2, band interpolation and Boltzmann transport, 2 runs (14 atoms, 13 bands): 52 s (3,496 irreducible k-points) and 5.2 min (9,375 irreducible k-points) on 32 vCPUs (Intel Xeon).", "Together these used 6.8 vCPU-hours."]}}